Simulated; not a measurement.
{"material": "amorphous La₆₄Si₃₆ oxide", "family": "silicate, aluminate and oxynitride glasses", "design": {"Al": 0, "Mg": 0, "Sr": 0, "La": 64, "Y": 0, "Sc": 0, "Ta": 0, "Ti": 0, "nitrogen": 0}, "nominal_atomic_percent": {"La": 23.88, "Si": 13.43, "O": 62.69}, "method": "One small cell of this glass, which a learned potential quenched from the melt. r²SCAN in the DFT code relaxed the atoms without spin, in a cell whose volume the potential had set, and HSE06 was run on the result. A gap lies between a cell's highest filled and lowest empty levels at Γ, so tail and defect states count. The formation energy is from the elements' crystals and O₂ and N₂ molecules, with no correction. The quench is many orders of magnitude faster than any real melt's, and the glass has no hydrogen or pores, so a deposited film may be denser or lighter. This composition may crystallise or unmix when it is really melted.", "check_against_measurements": "None of these values has been checked against measurements.", "atoms_in_the_cell": {"La": 20, "O": 52, "Si": 11}, "shows_crystalline_order": false, "formation_energy_ev_per_atom": -3.491, "r2scan_gap_ev": 4.516, "hse06_gap_ev": 5.58, "relaxation": {"converged": true, "steps": 7, "energy_change_ev": -0.11, "largest_force_left_ev_per_angstrom": 0.028}, "structure_from_the_learned_potential": {"cubic_cell_side_angstrom": 10.805, "positions_angstrom": {"La": [[3.806, 3.253, 3.554], [3.121, 7.876, 6.451], [5.37, 0.608, 5.292], [2.097, 0.254, 9.32], [8.072, 5.598, 3.219], [5.283, 0.599, 0.577], [8.743, 9.606, 3.006], [7.153, 7.939, 6.074], [10.473, 8.316, 8.263], [3.187, 7.435, 10.343], [2.276, 9.832, 2.613], [10.433, 2.486, 2.274], [1.1, 5.862, 2.098], [6.87, 3.938, 6.55], [6.383, 4.143, 0.095], [10.567, 4.716, 5.795], [9.016, 0.944, 6.004], [3.008, 3.497, 7.541], [10.23, 3.045, 9.071], [7.329, 8.176, 10.213]], "O": [[8.45, 4.591, 9.572], [0.887, 4.286, 7.788], [10.299, 7.578, 3.619], [2.225, 2.708, 9.88], [9.169, 3.221, 6.865], [1.681, 8.754, 4.691], [5.788, 1.644, 2.835], [7.707, 3.438, 2.105], [4.314, 0.537, 8.705], [3.581, 6.095, 8.093], [4.711, 2.943, 5.727], [6.699, 10.438, 9.059], [8.013, 6.103, 0.827], [4.299, 3.026, 0.791], [6.159, 6.281, 7.423], [3.16, 10.706, 0.616], [9.007, 0.922, 8.483], [8.772, 9.836, 0.557], [10.32, 1.404, 0.113], [0.054, 10.514, 1.93], [2.796, 1.011, 4.378], [10.34, 4.629, 0.548], [5.112, 9.455, 6.946], [5.257, 4.112, 8.576], [1.928, 7.866, 1.402], [4.723, 9.686, 3.563], [0.228, 9.838, 10.037], [0.139, 1.486, 4.628], [4.727, 7.347, 2.337], [4.923, 8.874, 9.595], [8.222, 5.764, 5.482], [7.001, 7.966, 3.481], [8.216, 8.329, 8.08], [5.599, 5.039, 3.348], [1.904, 3.322, 5.234], [6.825, 1.536, 7.274], [3.045, 5.59, 3.505], [2.164, 8.718, 8.391], [10.278, 4.555, 3.419], [9.968, 9.271, 5.643], [6.944, 1.984, 10.026], [4.762, 7.029, 4.994], [7.45, 2.56, 4.668], [1.904, 3.222, 1.802], [1.693, 1.317, 6.923], [8.48, 1.094, 2.805], [5.462, 6.274, 10.034], [2.677, 5.137, 0.244], [7.404, 10.33, 5.038], [9.85, 6.918, 9.989], [0.512, 7.052, 6.175], [6.271, 9.366, 1.437]], "Si": [[5.128, 5.75, 8.519], [1.614, 1.687, 5.318], [0.178, 8.167, 4.99], [5.668, 8.644, 2.762], [5.19, 10.007, 8.48], [7.31, 2.194, 3.094], [4.533, 6.257, 3.586], [10.201, 10.594, 0.401], [2.761, 3.512, 0.407], [7.411, 1.101, 8.738], [9.227, 5.581, 10.629]]}}, "structure_relaxed_by_dft": {"cubic_cell_side_angstrom": 10.805, "positions_angstrom": {"La": [[3.81, 3.269, 3.582], [3.084, 7.883, 6.436], [5.36, 0.612, 5.315], [2.071, 0.287, 9.329], [8.062, 5.559, 3.236], [5.292, 0.602, 0.563], [8.735, 9.584, 2.997], [7.142, 7.944, 6.067], [10.465, 8.317, 8.264], [3.165, 7.437, 10.348], [2.293, 9.821, 2.638], [10.423, 2.475, 2.255], [1.092, 5.863, 2.116], [6.887, 3.97, 6.589], [6.393, 4.129, 0.058], [10.583, 4.709, 5.797], [9.024, 0.946, 5.953], [3.006, 3.514, 7.565], [10.232, 3.058, 9.063], [7.313, 8.151, 10.194]], "O": [[8.439, 4.629, 9.533], [0.886, 4.314, 7.805], [10.272, 7.527, 3.625], [2.204, 2.724, 9.889], [9.196, 3.231, 6.891], [1.635, 8.749, 4.681], [5.793, 1.642, 2.873], [7.702, 3.393, 2.055], [4.309, 0.533, 8.74], [3.592, 6.117, 8.089], [4.732, 2.981, 5.747], [6.701, 10.427, 9.053], [8.01, 6.101, 0.818], [4.297, 3.027, 0.757], [6.191, 6.293, 7.456], [3.193, 10.689, 0.615], [9.021, 0.859, 8.414], [8.784, 9.821, 0.537], [10.357, 1.366, 0.074], [0.059, 10.5, 1.935], [2.808, 1.016, 4.41], [10.326, 4.612, 0.517], [5.101, 9.468, 6.958], [5.261, 4.135, 8.572], [1.939, 7.861, 1.408], [4.727, 9.68, 3.58], [0.272, 9.795, 10.062], [0.162, 1.51, 4.627], [4.701, 7.357, 2.35], [4.931, 8.86, 9.594], [8.221, 5.765, 5.489], [7.001, 7.95, 3.479], [8.22, 8.346, 8.085], [5.579, 5.047, 3.342], [1.931, 3.336, 5.272], [6.823, 1.5, 7.232], [3.034, 5.613, 3.558], [2.172, 8.742, 8.387], [10.251, 4.528, 3.415], [9.914, 9.257, 5.596], [7.003, 1.997, 9.946], [4.784, 7.029, 5.011], [7.486, 2.656, 4.643], [1.9, 3.235, 1.802], [1.677, 1.319, 6.936], [8.486, 1.086, 2.865], [5.461, 6.266, 10.045], [2.667, 5.153, 0.242], [7.377, 10.325, 5.027], [9.855, 6.922, 9.999], [0.482, 7.074, 6.199], [6.266, 9.362, 1.446]], "Si": [[5.129, 5.768, 8.522], [1.624, 1.704, 5.332], [0.14, 8.15, 4.983], [5.663, 8.634, 2.77], [5.18, 10.007, 8.491], [7.313, 2.197, 3.1], [4.528, 6.269, 3.605], [10.223, 10.565, 0.4], [2.755, 3.526, 0.408], [7.434, 1.068, 8.682], [9.221, 5.578, 10.62]]}}, "run_times": ["a learned potential's quench at 7 K/ps in LAMMPS, 4 melts to a run, 4 runs (402 atoms): 2,637 to 2,974 s each on 4 vCPUs (AMD EPYC).", "a learned potential's quench of 6 small cells in LAMMPS (83 atoms): 194 s on 4 vCPUs (AMD EPYC).", "r²SCAN relaxation, 6 runs (78 to 83 atoms): 36 to 87 s each on 16 vCPUs (AMD EPYC, Intel Xeon).", "r²SCAN single point, 6 runs (78 to 83 atoms): 8 to 14 s each on 16 vCPUs (AMD EPYC, Intel Xeon).", "HSE06 single point, 6 runs (78 to 83 atoms): 14 to 46 s each on 16 vCPUs (AMD EPYC, Intel Xeon)."]}